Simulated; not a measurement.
{"property": "ideal shear strength", "host": "ZrN", "host_structure": "rock-salt", "load": "shear on (0 0 1) along [1 0 0]", "series": ["Ideal strengths of rock-salt ZrN", "The ideal strength of rock-salt crystals in shear on (0 0 1) along [1 0 0]"], "definition": "The crystal's (0 0 1) planes, whose normal is z, are sheared evenly towards [1 0 0], which is x, with its atoms and the other five stresses relaxed. The ideal strength is the first peak of the true stress against the engineering strain, along a path that keeps the cell's periodicity and the symmetry that the load leaves. It is an upper bound for a crystal with no defects, and real ones usually fail far below it.", "method": "r²SCAN, PBEsol and RPBE each relaxed the crystal and followed its own path, in VASP 6.6.1 (a patched build), in a cell of 2 atoms with 5,832 k-points and Methfessel–Paxton smearing of 0.2 eV. All values are from plane waves to 600 eV and the PAW datasets Zr_sv_GW and N_GW_new. Stresses were corrected for the basis's Pulay stress. An optimiser of ours relaxed whatever the load's symmetry leaves free, until what was left should change the stress by about 1% or 0.02 GPa, though a point, even the peak, can be some 6% high where the crystal is about to give way. The highest point was then nudged, within that symmetry, and relaxed again more tightly. A fall of under 2% or 0.12 GPa isn't counted as a peak. The peak is the highest calculated point, so its strain can be off by half a step, and its stress can be about 2% low. The runs had no spin, and at the highest stress a start from parallel moments found no lower state. r²SCAN's path was tested near its highest stress, and further back if it was unstable there. The test took the phonons by finite displacements (Phonopy), at the 16 wavevectors of a supercell of 32 atoms with 192 k-points, and long waves in every direction from the elastic constants under that stress. It misses instabilities at other wavevectors, and any that has healed by that strain. Wavevectors are in the conventional cell's reciprocal vectors. There is no spin–orbit coupling, zero-point motion or temperature.", "known_errors": "On the cases calculated so far, the main method missed its check against published measurements, most of them taken from abstracts or at second hand: a crystal's lowest limit in shear differed from the stress at an indenter's first pop-in by 38% (1.9 GPa) at the median of 22 crystals, and was the higher in 12, and the order was right in 83% of the pairs whose measurements differ by over 30%. In a sample of cases, a finer k-mesh with less smearing moved most peaks by under 1%, but several metals' by up to 7%. Where a curve pauses, the mesh can also decide whether that pause counts as the first peak, and so change the value severalfold. Single points in a second code, our DFT code, on the same structures gave most peak stresses within 2%, and all over 1 GPa within 6%. A metal's first slope is less certain than its peak. ", "peak_stress_GPa": {"r2SCAN": 31.9, "PBEsol": 33.4, "RPBE": 28.5}, "agreement": "The methods span 4.9 GPa, or 16% of their mean size.", "strain_at_the_peak_percent": {"r2SCAN": 30.4, "PBEsol": 31.5, "RPBE": 28.0}, "how_the_path_ends": {"r2SCAN, PBEsol and RPBE": "The stress passes through a smooth peak."}, "earlier_instability": "In r²SCAN no tested phonon or long wave is clearly unstable at a strain of 28.0%, where the stress is 99% of its highest.", "peak_stress_over_modulus_under_this_load_r2SCAN": 0.252, "unstrained_crystal": {"space_group": "Fm-3m (225)", "conventional_cell_to_which_the_indices_refer": {"r2SCAN": {"a_ang": 4.586}, "PBEsol": {"a_ang": 4.553}, "RPBE": {"a_ang": 4.619}}, "modulus_under_this_load_from_the_elastic_constants_r2SCAN_GPa": 126, "the_same_from_a_parabola_through_the_path's_first_three_points_r2SCAN_GPa": 126, "structure_r2SCAN": {"cell_ang": [[0.0, 2.293, 2.293], [2.293, 0.0, 2.293], [2.293, 2.293, 0.0]], "atoms_ang": ["Zr 0.000 0.000 0.000", "N 2.293 2.293 2.293"]}}, "path_r2SCAN": {"columns": ["strain_percent", "stress_GPa", "energy_meV_per_atom", "volume_change_percent", "strain_along_z_percent", "the_Zr–N_bond_that_stretches_most_ang"], "rows": ["0.0 | 0.0 | 0.0 | 0.0 | 0.0 | 2.293", "1.4 | 1.77 | 0.9 | 0.0 | 0.0 | 2.293", "3.5 | 4.42 | 5.8 | 0.0 | 0.0 | 2.294", "7.0 | 9.01 | 23.4 | 0.0 | 0.1 | 2.3", "10.5 | 13.8 | 53.3 | 0.0 | 0.2 | 2.311", "14.0 | 18.6 | 95.8 | 0.0 | 0.5 | 2.327", "17.5 | 23.1 | 150.7 | 0.2 | 1.0 | 2.35", "21.0 | 27.0 | 216.6 | 0.4 | 1.7 | 2.382", "24.5 | 29.9 | 291.6 | 0.8 | 2.8 | 2.423", "28.0 | 31.5 | 372.9 | 1.6 | 4.4 | 2.478", "30.4 | 31.9 | 430.2 | 2.4 | 5.9 | 2.526", "31.5 | 31.8 | 458.3 | 3.0 | 6.8 | 2.553", "33.2 | 31.2 | 501.1 | 4.0 | 8.4 | 2.601", "35.0 | 30.0 | 542.6 | 5.2 | 10.3 | 2.653"]}, "tests_of_stability_r2SCAN": {"columns": ["strain_percent", "lowest_phonon", "stiffness_of_the_softest_long_wave_GPa"], "rows": ["28.0 | 2.18 THz at q = (0.5, 0, 0.5) | 21.8"]}, "path_PBEsol_strain_percent_and_stress_GPa": "0.0 0.0; 1.4 1.73; 3.5 4.3; 7.0 8.77; 10.5 13.5; 14.0 18.4; 17.5 23.0; 21.0 27.1; 24.5 30.4; 28.0 32.6; 31.5 33.4; 35.0 32.3", "path_RPBE_strain_percent_and_stress_GPa": "0.0 0.0; 1.4 1.62; 3.5 4.04; 7.0 8.23; 10.5 12.6; 14.0 17.1; 17.5 21.3; 21.0 24.8; 24.5 27.4; 28.0 28.5; 31.5 28.0; 35.0 24.8", "at_the_highest_stress_r2SCAN": {"space_group": "C2/m (12)", "stresses_xx_yy_zz_yz_xz_xy_GPa_tension_positive": [0.04, 0.0, 0.01, 0.0, 31.9, 0.0], "bonds_in_the_cell_with_their_lengths_unstrained_and_here_ang": ["2 Zr–N: 2.29 to 2.53", "2 Zr–N: 2.29 to 2.27", "2 Zr–N: 2.29 to 2.24"], "structure": {"cell_ang": [[0.696, 2.243, 2.428], [2.964, 0.0, 2.428], [2.268, 2.243, 0.0]], "atoms_ang": ["Zr 0.000 0.000 0.000", "N 2.964 2.243 2.428"]}}, "run_times": ["r²SCAN relaxation of the crystal, in VASP (2 atoms): 193 s on 16 vCPUs (AMD EPYC).", "r²SCAN relaxations along the path, in VASP, 2 runs (2 atoms): 1,040 to 1,281 s each on 16 vCPUs (AMD EPYC).", "r²SCAN single point at the peak, and a trial of moments, in VASP (2 atoms): 322 s on 16 vCPUs (AMD EPYC).", "r²SCAN phonons and stiffness of the unstrained crystal, in VASP (32 atoms): 1,596 s on 32 vCPUs (AMD EPYC).", "r²SCAN phonons and stiffness of the strained crystal, in VASP (32 atoms): 5,263 s on 32 vCPUs (Intel Xeon).", "PBEsol relaxation of the crystal, in VASP (2 atoms): 30 s on 16 vCPUs (AMD EPYC).", "PBEsol relaxations along the path, in VASP (2 atoms): 801 s on 16 vCPUs (AMD EPYC).", "RPBE relaxation of the crystal, in VASP (2 atoms): 33 s on 16 vCPUs (AMD EPYC).", "RPBE relaxations along the path, in VASP (2 atoms): 709 s on 16 vCPUs (Intel Xeon)."]}